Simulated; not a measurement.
{"formula": "Y10SiSb5", "space_group": "Pmc2_1", "property": "Bader charges", "method": {"name": "r²SCAN+rVV10, with Bader's analysis of an all-electron density by linearised augmented plane waves (LAPW), on the structure that was relaxed by PAW", "program": "The DFT code, after a first analysis in the DFT code", "known_error": "LAPW is used since a first analysis by PAW showed a very flat density between the atoms. There a small change of the density can create, remove or multiply the electrons outside the atoms, and the DFT code warns that even a small error or strain can change an atom's charge by over 1 e. We give no figure for LAPW's own error, and these values are for one functional, one volume and one k-mesh, and for its default basis. A larger basis can still change or remove a faint maximum."}, "notes": ["Sites are numbered by element in the order of the structure's list, and are given only where an element's atoms differ by 0.05 e or more.", "A Bader charge is not an oxidation state: in a salt it's usually smaller, and in an alloy it also counts how the atoms share the space.", "Our own script averages the atoms' charges, and gives any maximum of the density on a bond between two like atoms of a non-metal or metalloid to those atoms.", "Electrons between the atoms, as in an electride, count as an atom's unless the density has a maximum there.", "The values leave out spin–orbit coupling."], "caution": "The crystal's structure or ground state is in some doubt; see the notes after the results.", "values": {"mean_charges_e": {"Y": 1.32, "Si": -2.56, "Sb": -2.09}, "charges_of_unlike_sites_e": {"Y1": 1.53, "Y2": 1.22, "Y3": 1.42, "Y4": 1.36, "Y5": 0.97, "Y6": 1.52, "Y7": 1.25, "Y8": 1.34, "Sb1": -2.21, "Sb2": -2.04, "Sb3": -2.07}, "mean_basin_volumes_Å3": {"Y": 19.3, "Si": 36.7, "Sb": 41.5}, "electrons_outside_the_atoms_per_formula_unit": 0.2}, "structure": {"cell": {"a": 9.132, "b": 8.038, "c": 11.952}, "sites": [["Y", "2a", 0, 0.0885, 0], ["Y", "2a", 0, 0.21, 0.2884], ["Y", "2a", 0, 0.3905, 0.5828], ["Y", "2b", 0.5, 0.096, 0.9971], ["Y", "2b", 0.5, 0.2746, 0.283], ["Y", "2b", 0.5, 0.42, 0.5616], ["Y", "4c", 0.1877, 0.4381, 0.8534], ["Y", "4c", 0.2928, 0.063, 0.7182], ["Si", "2a", 0, 0.1703, 0.7682], ["Sb", "2b", 0.5, 0.3401, 0.8095], ["Sb", "4c", 0.2404, 0.3158, 0.1134], ["Sb", "4c", 0.2581, 0.1829, 0.459]], "relaxed_in": "r²SCAN+rVV10", "starting_structure": "a guess, made by putting other elements into another crystal's structure, and relaxing or resizing it with learned potentials"}, "ground_state": {"method": "r²SCAN+rVV10", "program": "dft", "energy_above_hull_meV_per_atom": 5, "magnetic_order": "ferromagnetic", "kind_of_order_is_decided_in_this_method": false}, "notes_on_the_results": {"notes": ["The density has maxima away from the nuclei, whose 0.20 electrons per formula unit belong to no atom.", "Those maxima are faint: on the way to a nearby nucleus the density falls by at most 0.21%. The charges of a formula unit's atoms add up to the electrons outside the atoms, and so depend on them too.", "No other run in this record confirms LAPW's figures.", "The LAPW run was spin-polarised, and its cell of 32 atoms ended with an absolute magnetisation of 3.35 μB, for the first analysis's 3.20. Its warning lost_moment compares with the moments that it began with.", "The remaining notes are on the crystal's structure and ground state.", "The magnetic order is undecided, since the lowest states are too close to rank with confidence. DFT often gives a metal weak moments that the real one lacks, so this one's may not be real."]}, "run_times": {"this_property": ["r²SCAN+rVV10 single point with Bader charges (32 atoms, 96 k-points, spin-polarised): 6.0 min on 16 vCPUs (Intel Xeon).", "r²SCAN+rVV10 all-electron LAPW single point with Bader charges (32 atoms, 96 k-points, spin-polarised): 17 min on 16 vCPUs (Intel Xeon).", "Together these used 6.1 vCPU-hours."]}}